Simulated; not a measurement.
{"material": "P-3m1 Ba₅Ta₄O₁₅(0001) on I4/m Ba₂CaWO₆(101)", "family": "junctions of semiconductors and insulators", "design": {"substrate": "Ba2CaWO6", "film": "Ba5Ta4O15", "fit": 1}, "method": "One abrupt interface between two stoichiometric slabs in vacuum, at 0 K, with the film strained to the substrate. Indices are on the axes of each space group's standard setting. Each crystal was relaxed beforehand in r²SCAN+rVV10 in VASP. The learned potential PET-MAD ranked its faces and endings, and with D3 chose the arrangement, and but for magnetic metals and some other magnets set the film's thinning and inner displacements and each slab's far face, which DFT holds as they are. r²SCAN+rVV10 in our DFT code (PAW, 480 eV, dipole correction) relaxed up to 6 Å on each side of the interface, and the same atoms of each slab alone, for up to three pairs of endings. The values are those of the pair with the highest work of separation less the cost of its two cuts, which is the potential's less what the bare slabs gain in DFT. Band edges are those of the unstrained bulk crystals in HSE06, plus any spin–orbit shift from r²SCAN in VASP, lined up by the atoms' potentials in each slab's middle, and followed to the interface along any field there.", "check_against_measurements": {"summary": "The valence offsets were compared with published measurements on 103 pairs, whatever face was measured, and the conduction offsets on 40, many of them derived from measured gaps. They were 0.91 and 0.93 eV off (root mean square). Half of the valence offsets were within 0.38 eV, but 19 missed by over 1 eV, and the worst by 3.9 eV. Sorted afterwards, those with a face that is said to be made neutral by a partly filled plane, or with a warning of a field, did no better than predicting no change, and those with a gap of over 6 eV were about 1.2 eV off. The work and the dipole are unchecked. About a fifth of the library was added after this comparison: most of its magnets, ordered alloys and semimetals, every crystal of over 24 atoms, and those with Pr, Nd or a noble gas.", "properties": {"valence offset": {"bar": "missed, with a mean error in a change of 0.92 eV, against a bar of 0.35 and 1.76 for predicting no change", "least_change_taken_as_resolved": "0.95 eV"}, "conduction offset": {"bar": "missed, with a mean error in a change of 0.70 eV, against a bar of 0.35 and 1.42 for predicting no change", "least_change_taken_as_resolved": "0.95 eV"}}}, "known_limit": "Our DFT code often warns that a k-mesh, which is shifted off Γ, lacks the crystal's symmetry. For 107 bulk crystals with that warning, the HSE06 gaps were within 0.1 eV of VASP's. Its effect on the slabs is untested.", "warnings": ["Nothing tests how far the two crystals would react in time, or whether this interface could be grown. Other faces, endings or oxygen contents can give very different values."], "caution": "Some of these results are doubtful; see the notes after them.", "substrate": {"formula": "Ba2CaWO6", "space_group": "I4/m", "lattice_lengths_A": [5.925, 5.925, 8.382], "face": "(101)", "cells_in_the_ending": 2, "outer_planes_before_relaxing": "Ca, Ba₂O₆ at 1.3 Å, W₂ at 2.4 Å", "on_the_relaxed_bare_face": "each element's outermost atom lies at a depth of 0.0 Å for Ca, 0.9 Å for O, 1.2 Å for Ba and 2.1 Å for W", "hse06_gap_eV": 4.25, "r2scan_rvv10_gap_without_spin_orbit_coupling_eV": 3.27, "spin_orbit_coupling_included": true, "bare_ionisation_energy_eV": 4.24, "bare_electron_affinity_eV": -0.0}, "film": {"formula": "Ba5Ta4O15", "space_group": "P-3m1", "lattice_lengths_A": [5.779, 5.779, 11.782], "face": "(0001)", "cells_in_the_ending": 1, "outer_planes_before_relaxing": "Ba, O₃ at 0.5 Å, Ta at 1.4 Å, BaO₃ at 2.8 Å", "on_the_relaxed_bare_face": "each element's outermost atom lies at a depth of 0.0 Å for Ba, 0.3 Å for O and 1.1 Å for Ta", "note": "The lattice lengths are the unstrained crystal's, and the bare levels the strained film's.", "hse06_gap_eV": 4.35, "r2scan_rvv10_gap_without_spin_orbit_coupling_eV": 3.53, "spin_orbit_coupling_included": true, "bare_ionisation_energy_eV": 6.0, "bare_electron_affinity_eV": 1.65}, "fit": "2 cells of Ba₅Ta₄O₁₅(0001) on 2 of Ba₂CaWO₆(101), with [11-20] along [1-1-1], in 60.8 Å² and 176 atoms; the film is strained by +2.5% and +2.5% in the plane and −1.6% along its normal", "values": {"valence_offset_eV": -1.07, "conduction_offset_eV": -0.96, "work_of_separation_J_per_m2": 1.83, "shortest_distance_across_A": 2.33, "interface_dipole_eV": 0.69, "alignment": "staggered (type II), with the lower conduction edge in Ba₅Ta₄O₁₅ and the higher valence edge in Ba₂CaWO₆"}, "standard_errors": {}, "definitions": {"valence_offset_eV": "The film's valence edge less the substrate's.", "conduction_offset_eV": "The film's conduction edge less the substrate's.", "work_of_separation_J_per_m2": "The energy to part the interface into two relaxed slabs, with the film still strained.", "shortest_distance_across_A": "The shortest distance between an atom of the substrate and one of the film.", "interface_dipole_eV": "How far joining raises the film's levels against the substrate's, from where a common vacuum level puts them."}, "search": ["the learned potential PET-MAD, with D3's dispersion, relaxed 32 placings, and has a work of separation of 1.90 J/m² for this one", "Ba₂CaWO₆(101) is made neutral by a partly filled outer plane, and ends, before relaxing and in 2 cells of its face, in Ca, Ba₂O₆ at 1.3 Å, W₂ at 2.4 Å", "Ba₅Ta₄O₁₅ ends, before relaxing and in one cell of its face, in Ba, O₃ at 0.5 Å, Ta at 1.4 Å, BaO₃ at 2.8 Å"], "other_endings": [], "bonding": "shortest distance across 2.33 Å (O–Ca, the film's atom first); contacts within 1.17 times their covalent radii and 0.7 Å of both atoms' shortest: O–Ca 4.9 per nm² at 2.33–2.34 Å, Ba–O 9.9 per nm² at 2.62–2.81 Å, O–Ba 4.9 per nm² at 3.11–3.23 Å, Ba–W 1.6 per nm² at 3.38 Å, Ta–Ba 3.3 per nm² at 3.69–3.71 Å", "structure": {"cell_A": [[2.962, 5.132, 0.0], [-8.887, 5.132, 0.0], [0.0, 0.0, 56.0]], "symbols": "Ca Ba Ba O O O O O O W W O O O O O O Ba Ba Ca Ca Ba Ba O O O O O O W W O O O O O O Ba Ba Ca Ca Ba Ba O O O O O O W W O O O O O O Ba Ba Ca Ca Ba Ba O O O O O O W W O O O O O O Ba Ba Ca Ba O O O Ta Ba O O O Ta Ba O O O Ta O O O Ba Ta O O O Ba Ba O O O Ta Ba O O O Ta Ba O O O Ta O O O Ba Ta O O O Ba Ba O O O Ta Ba O O O Ta Ba O O O Ta O O O Ba Ta O O O Ba Ba O O O Ta Ba O O O Ta Ba O O O Ta O O O Ba Ta O O O Ba", "substrate_atoms": 80, "positions_from_the_learned_potential_A": [[-2.92, 1.75, 7.27], [-3.12, 5.25, 8.53], [-8.71, 5.05, 8.42], [-1.65, 7.59, 8.31], [1.18, 2.42, 8.35], [0.35, 5.07, 8.3], [-5.77, 4.98, 8.42], [-4.4, 7.85, 8.48], [-1.5, 3.02, 8.19], [-5.93, 3.43, 9.41], [0.03, 3.43, 9.35], [-4.45, 4.07, 10.55], [1.44, 4.05, 10.51], [-3.02, 6.99, 10.6], [-0.24, 1.87, 10.47], [-7.19, 4.33, 10.6], [-1.27, 4.37, 10.5], [-0.03, 6.85, 10.74], [-5.9, 6.84, 10.58], [-2.95, 5.13, 11.89], [-0.01, 0.01, 11.87], [-5.92, 3.43, 13.08], [0.0, 3.43, 13.08], [-4.61, 6.04, 13.15], [1.32, 6.04, 13.15], [-2.96, 3.28, 13.18], [-5.92, 8.42, 13.18], [-7.32, 6.09, 13.21], [-1.4, 6.09, 13.21], [-5.92, 6.85, 14.29], [-2.96, 1.71, 14.29], [-4.53, 7.61, 15.37], [-1.57, 2.48, 15.37], [-5.92, 5.28, 15.4], [0.0, 5.28, 15.4], [-7.24, 7.65, 15.43], [-4.28, 2.52, 15.43], [-2.96, 5.14, 15.5], [0.0, 0.0, 15.5], [-5.92, 3.42, 16.71], [0.0, 3.42, 16.71], [-5.92, 6.85, 17.92], [-2.96, 1.71, 17.92], [-4.61, 9.46, 17.99], [-1.64, 4.33, 17.99], [-2.96, 6.7, 18.02], [0.0, 1.57, 18.02], [1.57, 4.37, 18.05], [-4.36, 4.37, 18.05], [0.0, 0.0, 19.13], [-2.96, 5.13, 19.13], [-7.49, 5.9, 20.2], [-1.57, 5.9, 20.2], [-5.92, 8.7, 20.23], [-2.96, 3.57, 20.23], [-1.32, 0.81, 20.27], [-4.28, 5.94, 20.27], [-5.92, 3.42, 20.34], [0.0, 3.42, 20.34], [-5.93, 6.84, 21.53], [-2.96, 1.71, 21.53], [2.96, 5.13, 22.93], [-2.95, 5.13, 22.75], [1.28, 2.53, 22.82], [-1.68, 7.63, 22.86], [-5.76, 4.98, 22.85], [0.07, 5.0, 22.83], [-1.47, 2.76, 22.87], [-4.4, 7.88, 22.87], [-0.0, 3.42, 23.94], [-2.97, 8.55, 23.96], [1.39, 4.1, 25.03], [-4.48, 3.99, 25.12], [-0.14, 1.91, 25.06], [-3.19, 6.99, 25.11], [-1.28, 4.34, 25.12], [-7.13, 4.37, 25.06], [-6.04, 6.89, 25.09], [0.13, 6.77, 25.09], [-2.98, 5.12, 26.35], [-2.97, 5.14, 48.73], [-1.46, 7.66, 48.49], [-4.53, 7.65, 48.5], [-5.99, 5.19, 48.49], [-5.96, 6.84, 47.67], [-3.0, 8.55, 46.54], [-4.43, 5.95, 46.22], [-1.57, 5.95, 46.22], [-2.99, 3.48, 46.22], [-3.0, 5.13, 45.18], [-5.96, 6.84, 43.98], [-4.48, 4.27, 43.98], [-3.0, 6.84, 43.98], [-1.52, 4.27, 43.98], [-3.0, 8.55, 42.78], [-1.55, 7.72, 41.75], [-4.45, 7.71, 41.76], [-5.95, 5.08, 41.76], [-3.0, 5.13, 41.52], [-5.96, 6.84, 40.33], [-4.52, 6.03, 39.49], [-1.48, 6.01, 39.5], [-2.98, 3.35, 39.49], [-3.0, 8.55, 38.99], [-2.99, 5.13, 37.38], [-1.47, 7.64, 36.88], [-4.52, 7.67, 36.87], [-5.99, 5.19, 36.88], [-5.96, 6.84, 36.04], [-3.0, 8.55, 34.85], [-4.44, 5.95, 34.62], [-1.55, 5.97, 34.6], [-3.01, 3.46, 34.62], [-3.0, 5.13, 33.59], [-5.96, 6.84, 32.39], [-4.48, 4.27, 32.39], [-3.0, 6.84, 32.39], [-1.52, 4.27, 32.39], [-3.0, 8.55, 31.2], [-1.54, 7.73, 30.19], [-4.42, 7.7, 30.17], [-5.96, 5.09, 30.18], [-2.98, 5.13, 29.94], [-5.94, 6.82, 28.78], [-4.56, 5.96, 27.85], [-1.5, 6.13, 27.84], [-2.92, 3.36, 27.86], [-3.16, 8.65, 27.34], [-0.01, 0.01, 48.73], [-7.38, 7.66, 48.49], [-1.57, 2.52, 48.5], [-0.06, 5.19, 48.49], [-0.04, 6.84, 47.67], [-0.04, 3.42, 46.54], [1.5, 5.95, 46.22], [-7.5, 5.95, 46.22], [-5.96, 8.61, 46.22], [2.93, 5.13, 45.18], [-0.04, 6.84, 43.98], [1.44, 4.27, 43.98], [-0.04, 1.71, 43.98], [-4.48, 9.4, 43.98], [-0.04, 3.42, 42.78], [1.41, 2.59, 41.75], [-1.49, 2.58, 41.76], [-0.03, 5.08, 41.76], [2.92, 5.13, 41.52], [-0.04, 6.84, 40.33], [1.4, 6.03, 39.49], [-7.4, 6.01, 39.5], [-5.94, 8.49, 39.49], [-0.04, 3.41, 38.99], [2.93, 5.13, 37.38], [-7.4, 7.64, 36.88], [-1.56, 2.54, 36.87], [-0.06, 5.19, 36.88], [-0.04, 6.84, 36.04], [-0.03, 3.42, 34.85], [1.48, 5.95, 34.62], [-7.47, 5.97, 34.6], [-5.97, 8.6, 34.62], [2.93, 5.13, 33.59], [-0.04, 6.84, 32.39], [1.44, 4.27, 32.39], [-0.04, 1.71, 32.39], [-4.48, 9.4, 32.39], [-0.03, 3.42, 31.18], [1.42, 2.59, 30.16], [-1.48, 2.57, 30.17], [-0.07, 5.09, 30.16], [2.91, 5.13, 29.81], [-0.05, 6.86, 28.75], [1.29, 6.0, 27.86], [-7.35, 6.05, 27.89], [-5.92, 8.41, 27.86], [0.13, 3.35, 27.32]], "relaxed_positions_A": [[-2.92, 1.75, 7.27], [-3.12, 5.25, 8.53], [-8.71, 5.05, 8.42], [-1.65, 7.59, 8.31], [1.18, 2.42, 8.35], [0.35, 5.07, 8.3], [-5.77, 4.98, 8.42], [-4.4, 7.85, 8.48], [-1.5, 3.02, 8.19], [-5.93, 3.43, 9.41], [0.03, 3.43, 9.35], [-4.45, 4.07, 10.55], [1.44, 4.05, 10.51], [-3.02, 6.99, 10.6], [-0.24, 1.87, 10.47], [-7.19, 4.33, 10.6], [-1.27, 4.37, 10.5], [-0.03, 6.85, 10.74], [-5.9, 6.84, 10.58], [-2.95, 5.13, 11.89], [-0.01, 0.01, 11.87], [-5.92, 3.43, 13.08], [0.0, 3.43, 13.08], [-4.61, 6.04, 13.15], [1.32, 6.04, 13.15], [-2.96, 3.28, 13.18], [-5.92, 8.42, 13.18], [-7.32, 6.09, 13.21], [-1.4, 6.09, 13.21], [-5.92, 6.85, 14.29], [-2.96, 1.71, 14.29], [-4.53, 7.61, 15.37], [-1.57, 2.48, 15.37], [-5.92, 5.28, 15.4], [0.0, 5.28, 15.4], [-7.24, 7.65, 15.43], [-4.28, 2.52, 15.43], [-2.96, 5.14, 15.5], [0.0, 0.0, 15.5], [-5.92, 3.42, 16.71], [0.0, 3.42, 16.71], [-5.92, 6.85, 17.92], [-2.96, 1.71, 17.92], [-4.61, 9.46, 17.99], [-1.64, 4.33, 17.99], [-2.96, 6.7, 18.02], [0.0, 1.57, 18.02], [1.57, 4.37, 18.05], [-4.36, 4.37, 18.05], [0.0, 0.0, 19.13], [-2.96, 5.13, 19.13], [-7.49, 5.9, 20.2], [-1.57, 5.9, 20.2], [-5.92, 8.7, 20.23], [-2.96, 3.57, 20.23], [-1.32, 0.81, 20.27], [-4.28, 5.94, 20.27], [-5.92, 3.42, 20.34], [0.0, 3.42, 20.34], [-5.93, 6.84, 21.52], [-2.96, 1.71, 21.53], [2.95, 5.13, 22.91], [-2.95, 5.13, 22.74], [1.27, 2.52, 22.82], [-1.68, 7.62, 22.87], [-5.75, 4.98, 22.86], [0.07, 5.0, 22.84], [-1.47, 2.76, 22.88], [-4.4, 7.89, 22.88], [0.0, 3.42, 23.95], [-2.97, 8.55, 23.96], [1.4, 4.09, 25.03], [-4.48, 3.99, 25.13], [-0.14, 1.9, 25.06], [-3.2, 6.99, 25.12], [-1.28, 4.34, 25.12], [-7.14, 4.37, 25.05], [-6.03, 6.89, 25.08], [0.13, 6.76, 25.08], [-2.98, 5.13, 26.35], [-2.97, 5.15, 48.74], [-1.46, 7.67, 48.5], [-4.53, 7.65, 48.51], [-5.99, 5.2, 48.5], [-5.96, 6.84, 47.68], [-3.0, 8.55, 46.55], [-4.43, 5.95, 46.23], [-1.57, 5.96, 46.22], [-2.99, 3.48, 46.23], [-3.0, 5.13, 45.19], [-5.96, 6.84, 43.99], [-4.48, 4.28, 43.99], [-3.0, 6.84, 43.99], [-1.52, 4.27, 43.99], [-3.0, 8.55, 42.78], [-1.55, 7.72, 41.76], [-4.45, 7.71, 41.77], [-5.95, 5.09, 41.76], [-3.0, 5.13, 41.52], [-5.96, 6.84, 40.34], [-4.52, 6.03, 39.49], [-1.48, 6.01, 39.51], [-2.98, 3.36, 39.49], [-3.0, 8.55, 38.99], [-2.99, 5.13, 37.39], [-1.47, 7.65, 36.89], [-4.52, 7.67, 36.88], [-5.99, 5.19, 36.89], [-5.96, 6.84, 36.05], [-2.99, 8.55, 34.86], [-4.44, 5.95, 34.62], [-1.55, 5.97, 34.61], [-3.01, 3.47, 34.62], [-3.0, 5.13, 33.6], [-5.96, 6.84, 32.4], [-4.48, 4.28, 32.39], [-3.0, 6.84, 32.4], [-1.52, 4.27, 32.39], [-3.0, 8.56, 31.2], [-1.54, 7.74, 30.2], [-4.43, 7.7, 30.17], [-5.96, 5.09, 30.19], [-2.98, 5.13, 29.95], [-5.94, 6.82, 28.79], [-4.57, 5.96, 27.85], [-1.51, 6.14, 27.86], [-2.92, 3.37, 27.88], [-3.19, 8.66, 27.34], [-0.01, 0.01, 48.74], [-7.38, 7.67, 48.5], [-1.57, 2.52, 48.51], [-0.06, 5.2, 48.5], [-0.04, 6.84, 47.68], [-0.04, 3.42, 46.55], [1.5, 5.95, 46.23], [-7.5, 5.96, 46.22], [-5.96, 8.62, 46.23], [2.93, 5.13, 45.19], [-0.04, 6.84, 43.99], [1.44, 4.28, 43.99], [-0.04, 1.71, 43.99], [-4.48, 9.41, 43.99], [-0.04, 3.42, 42.78], [1.41, 2.59, 41.76], [-1.49, 2.58, 41.77], [-0.03, 5.09, 41.76], [2.92, 5.13, 41.52], [-0.04, 6.84, 40.34], [1.4, 6.03, 39.49], [-7.4, 6.01, 39.51], [-5.94, 8.49, 39.49], [-0.04, 3.42, 38.99], [2.93, 5.13, 37.39], [-7.4, 7.65, 36.89], [-1.56, 2.54, 36.88], [-0.06, 5.19, 36.89], [-0.04, 6.84, 36.05], [-0.03, 3.42, 34.86], [1.48, 5.95, 34.62], [-7.47, 5.97, 34.61], [-5.97, 8.6, 34.62], [2.93, 5.13, 33.6], [-0.04, 6.84, 32.4], [1.44, 4.28, 32.39], [-0.04, 1.71, 32.4], [-4.48, 9.41, 32.39], [-0.03, 3.42, 31.19], [1.42, 2.59, 30.17], [-1.48, 2.57, 30.18], [-0.07, 5.09, 30.17], [2.9, 5.14, 29.81], [-0.05, 6.87, 28.76], [1.28, 6.0, 27.87], [-7.35, 6.05, 27.9], [-5.92, 8.41, 27.88], [0.14, 3.34, 27.32]], "largest_force_eV_per_A": 0.011}, "notes_on_the_results": {"warnings": ["Ba₂CaWO₆'s bare levels, and so the dipole, are those of its partly filled plane, and may be far from a real surface's. So may the line-up, where the crystals hardly bond."]}, "run_times": ["structure search with the learned potential PET-MAD and D3 (176 atoms): 437 s on 16 vCPUs (AMD EPYC).", "r²SCAN+rVV10 potentials and edges of a bulk crystal in our DFT code, 2 runs (10 to 24 atoms): 6 to 16 s each on 16 vCPUs (AMD EPYC, Intel Xeon).", "HSE06 band edges of a bulk crystal in our DFT code (10 atoms): 11 s on 16 vCPUs (AMD EPYC).", "HSE06 band edges of a bulk crystal in our DFT code (24 atoms): 8 s on 60 vCPUs (AMD EPYC).", "r²SCAN+rVV10 relaxation of a slab in our DFT code, 3 runs (80 to 176 atoms): 58 to 1,370 s each on 16 vCPUs (AMD EPYC, Intel Xeon).", "r²SCAN+rVV10 single point of a slab in our DFT code, 3 runs (80 to 176 atoms): 27 to 239 s each on 16 vCPUs (AMD EPYC, Intel Xeon)."]}